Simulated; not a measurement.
{"material": "Fm-3m LaN(100) on Cmcm Ta₃N₅(110)", "family": "junctions of semiconductors and insulators", "design": {"substrate": "Ta3N5", "film": "LaN", "fit": 1}, "method": "One abrupt interface between two stoichiometric slabs in vacuum, at 0 K, with the film strained to the substrate. Indices are on the axes of each space group's standard setting. Each crystal was relaxed beforehand in r²SCAN+rVV10 in VASP. The learned potential PET-MAD ranked its faces and endings, and with D3 chose the arrangement, and but for magnetic metals and some other magnets set the film's thinning and inner displacements and each slab's far face, which DFT holds as they are. r²SCAN+rVV10 in our DFT code (PAW, 480 eV, dipole correction) relaxed up to 6 Å on each side of the interface, and the same atoms of each slab alone, for up to three pairs of endings. The values are those of the pair with the highest work of separation less the cost of its two cuts, which is the potential's less what the bare slabs gain in DFT. Band edges are those of the unstrained bulk crystals in HSE06, plus any spin–orbit shift from r²SCAN in VASP, lined up by the atoms' potentials in each slab's middle, and followed to the interface along any field there.", "check_against_measurements": {"summary": "The valence offsets were compared with published measurements on 103 pairs, whatever face was measured, and the conduction offsets on 40, many of them derived from measured gaps. They were 0.91 and 0.93 eV off (root mean square). Half of the valence offsets were within 0.38 eV, but 19 missed by over 1 eV, and the worst by 3.9 eV. Sorted afterwards, those with a face that is said to be made neutral by a partly filled plane, or with a warning of a field, did no better than predicting no change, and those with a gap of over 6 eV were about 1.2 eV off. The work and the dipole are unchecked. About a fifth of the library was added after this comparison: most of its magnets, ordered alloys and semimetals, every crystal of over 24 atoms, and those with Pr, Nd or a noble gas.", "properties": {"valence offset": {"bar": "missed, with a mean error in a change of 0.92 eV, against a bar of 0.35 and 1.76 for predicting no change", "least_change_taken_as_resolved": "0.95 eV"}, "conduction offset": {"bar": "missed, with a mean error in a change of 0.70 eV, against a bar of 0.35 and 1.42 for predicting no change", "least_change_taken_as_resolved": "0.95 eV"}}}, "known_limit": "Our DFT code often warns that a k-mesh, which is shifted off Γ, lacks the crystal's symmetry. For 107 bulk crystals with that warning, the HSE06 gaps were within 0.1 eV of VASP's. Its effect on the slabs is untested.", "warnings": ["Nothing tests how far the two crystals would react in time, or whether this interface could be grown. Other faces, endings or oxygen contents can give very different values."], "substrate": {"formula": "Ta3N5", "space_group": "Cmcm", "lattice_lengths_A": [3.874, 10.24, 10.272], "face": "(110)", "cells_in_the_ending": 1, "outer_planes_before_relaxing": "N₃, Ta₃ at 0.6 Å, N₂ at 0.9 Å, N₂ at 1.3 Å", "on_the_relaxed_bare_face": "each element's outermost atom lies at a depth of 0.0 Å for N and 0.5 Å for Ta", "hse06_gap_eV": 2.24, "r2scan_rvv10_gap_without_spin_orbit_coupling_eV": 1.58, "spin_orbit_coupling_included": true, "bare_ionisation_energy_eV": 6.24, "bare_electron_affinity_eV": 4.01}, "film": {"formula": "LaN", "space_group": "Fm-3m", "lattice_lengths_A": [5.29, 5.29, 5.29], "face": "(100)", "cells_in_the_ending": 1, "outer_planes_before_relaxing": "LaN, LaN at 2.6 Å", "on_the_relaxed_bare_face": "each element's outermost atom lies at a depth of 0.0 Å for La and 0.2 Å for N", "note": "The lattice lengths are the unstrained crystal's, and the bare levels the strained film's.", "hse06_gap_eV": 0.64, "r2scan_rvv10_gap_without_spin_orbit_coupling_eV": 0.13, "spin_orbit_coupling_included": true, "bare_ionisation_energy_eV": 3.33, "bare_electron_affinity_eV": 2.68}, "fit": "4 cells of LaN(100) on 1 of Ta₃N₅(110), with [001] along [1-10], in 56.2 Å² and 184 atoms; the film is strained by +3.5% and −2.9% in the plane and +0.3% along its normal", "values": {"valence_offset_eV": 0.28, "conduction_offset_eV": -1.32, "work_of_separation_J_per_m2": 1.63, "shortest_distance_across_A": 2.02, "interface_dipole_eV": -2.64, "alignment": "straddling (type I), with the lower conduction edge in LaN and the higher valence edge in LaN"}, "standard_errors": {}, "definitions": {"valence_offset_eV": "The film's valence edge less the substrate's.", "conduction_offset_eV": "The film's conduction edge less the substrate's.", "work_of_separation_J_per_m2": "The energy to part the interface into two relaxed slabs, with the film still strained.", "shortest_distance_across_A": "The shortest distance between an atom of the substrate and one of the film.", "interface_dipole_eV": "How far joining raises the film's levels against the substrate's, from where a common vacuum level puts them."}, "search": ["the learned potential PET-MAD, with D3's dispersion, relaxed 32 placings, and has a work of separation of 1.69 J/m² for this one", "Ta₃N₅ ends, before relaxing and in one cell of its face, in N₃, Ta₃ at 0.6 Å, N₂ at 0.9 Å, N₂ at 1.3 Å", "LaN ends, before relaxing and in one cell of its face, in LaN, LaN at 2.6 Å"], "other_endings": [], "bonding": "shortest distance across 2.02 Å (N–Ta, the film's atom first); contacts within 1.17 times their covalent radii and 0.7 Å of both atoms' shortest: N–Ta 3.6 per nm² at 2.02 Å, La–N 8.9 per nm² at 2.47–3.03 Å, La–Ta 1.8 per nm² at 3.10 Å", "structure": {"cell_A": [[5.474, 0.0, 0.0], [0.0, 10.272, 0.0], [0.0, 0.0, 60.48]], "symbols": "N N N Ta Ta Ta N N N N Ta Ta Ta N N N N N N Ta Ta Ta N N N N Ta Ta Ta N N N N N N Ta Ta Ta N N N N Ta Ta Ta N N N N N N Ta Ta Ta N N N N Ta Ta Ta N N N N N N Ta Ta Ta N N N N Ta Ta Ta N N N N N N Ta Ta Ta N N N N Ta Ta Ta N N N N N N Ta Ta Ta N N N N Ta Ta Ta N N N La N La N La N La N La N La N La N La N La N La N La N La N La N La N La N La N La N La N La N La N La N La N La N La N La N La N La N La N La N La N La N La N La N La N La N La N", "substrate_atoms": 112, "positions_from_the_learned_potential_A": [[0.02, 9.51, 6.77], [0.02, 5.9, 6.77], [0.72, 2.57, 7.07], [0.86, 7.7, 7.31], [1.36, 4.5, 7.49], [1.37, 0.64, 7.49], [2.43, 9.01, 7.61], [2.42, 6.4, 7.61], [3.3, 1.21, 7.97], [3.3, 3.93, 7.97], [4.07, 5.76, 8.25], [4.07, 9.65, 8.25], [4.64, 2.57, 8.53], [5.16, 7.7, 8.8], [0.37, 0.75, 9.06], [0.37, 4.38, 9.06], [3.91, 9.51, 10.36], [3.91, 5.9, 10.36], [4.57, 2.57, 10.62], [4.96, 7.7, 10.82], [0.09, 4.53, 11.05], [0.09, 0.61, 11.05], [0.92, 9.05, 11.4], [0.92, 6.36, 11.4], [1.83, 1.22, 11.67], [1.83, 3.91, 11.67], [2.66, 5.75, 11.99], [2.66, 9.66, 11.99], [3.27, 2.57, 12.21], [3.65, 7.7, 12.36], [4.33, 0.76, 12.62], [4.33, 4.38, 12.62], [2.53, 9.52, 14.01], [2.53, 5.89, 14.01], [3.21, 2.57, 14.27], [3.6, 7.7, 14.41], [4.2, 4.52, 14.64], [4.2, 0.62, 14.64], [5.03, 9.05, 14.95], [5.03, 6.36, 14.95], [0.46, 1.22, 15.29], [0.46, 3.91, 15.29], [1.29, 5.75, 15.61], [1.29, 9.66, 15.61], [1.89, 2.57, 15.84], [2.28, 7.7, 15.98], [2.96, 0.76, 16.24], [2.96, 4.38, 16.24], [1.16, 9.52, 17.63], [1.16, 5.89, 17.63], [1.84, 2.57, 17.89], [2.23, 7.7, 18.03], [2.83, 4.52, 18.26], [2.83, 0.62, 18.26], [3.66, 9.05, 18.58], [3.66, 6.36, 18.58], [4.56, 1.22, 18.92], [4.56, 3.91, 18.92], [5.39, 5.75, 19.23], [5.39, 9.66, 19.23], [0.52, 2.57, 19.46], [0.91, 7.7, 19.61], [1.59, 0.76, 19.86], [1.59, 4.38, 19.86], [5.26, 9.52, 21.25], [5.26, 5.89, 21.25], [0.47, 2.57, 21.51], [0.86, 7.7, 21.66], [1.46, 4.52, 21.89], [1.46, 0.62, 21.89], [2.29, 9.05, 22.2], [2.29, 6.36, 22.2], [3.19, 1.22, 22.54], [3.19, 3.91, 22.54], [4.02, 5.75, 22.86], [4.02, 9.66, 22.86], [4.63, 2.57, 23.08], [5.01, 7.7, 23.23], [0.22, 0.76, 23.49], [0.22, 4.38, 23.49], [3.89, 9.52, 24.88], [3.89, 5.89, 24.88], [4.58, 2.57, 25.14], [4.96, 7.7, 25.28], [0.09, 4.52, 25.51], [0.09, 0.62, 25.51], [0.92, 9.05, 25.82], [0.92, 6.36, 25.82], [1.82, 1.21, 26.13], [1.82, 3.93, 26.13], [2.66, 5.82, 26.52], [2.66, 9.58, 26.53], [3.21, 2.57, 26.54], [3.63, 7.7, 26.92], [4.3, 0.69, 27.09], [4.3, 4.45, 27.09], [2.43, 9.49, 28.57], [2.43, 5.92, 28.57], [3.23, 2.57, 28.52], [3.35, 7.7, 29.16], [4.1, 4.57, 29.09], [4.11, 0.56, 29.09], [4.8, 9.1, 29.86], [4.8, 6.3, 29.87], [0.36, 1.24, 29.66], [0.36, 3.9, 29.64], [1.19, 5.63, 30.35], [1.19, 9.77, 30.35], [1.91, 2.57, 29.83], [1.94, 7.71, 30.55], [2.82, 0.99, 30.68], [2.82, 4.15, 30.68], [3.92, 10.26, 53.71], [1.19, 10.26, 53.61], [1.2, 10.26, 51.18], [3.91, 10.26, 51.26], [3.93, 10.26, 48.59], [1.19, 10.26, 48.59], [1.19, 10.26, 45.94], [3.93, 10.26, 45.94], [3.93, 10.26, 43.29], [1.19, 10.26, 43.29], [1.19, 10.26, 40.63], [3.93, 10.26, 40.63], [3.93, 10.26, 37.98], [1.19, 10.26, 37.98], [1.24, 10.26, 35.46], [3.67, 0.0, 35.37], [3.95, 10.2, 32.61], [0.98, 10.06, 32.33], [3.92, 5.13, 53.71], [1.19, 5.12, 53.61], [1.2, 5.13, 51.18], [3.91, 5.13, 51.26], [3.93, 5.13, 48.59], [1.19, 5.13, 48.59], [1.19, 5.13, 45.94], [3.93, 5.13, 45.94], [3.93, 5.13, 43.29], [1.19, 5.13, 43.29], [1.19, 5.13, 40.63], [3.93, 5.13, 40.63], [3.93, 5.13, 37.98], [1.19, 5.13, 37.98], [1.24, 5.12, 35.46], [3.67, 5.12, 35.37], [3.96, 5.2, 32.61], [0.98, 5.35, 32.33], [1.19, 2.56, 53.71], [3.93, 2.55, 53.61], [3.93, 2.56, 51.18], [1.17, 2.56, 51.26], [1.19, 2.56, 48.59], [3.93, 2.56, 48.59], [3.93, 2.56, 45.94], [1.19, 2.56, 45.94], [1.19, 2.56, 43.29], [3.93, 2.56, 43.29], [3.93, 2.56, 40.63], [1.19, 2.56, 40.63], [1.19, 2.56, 37.98], [3.93, 2.56, 37.98], [3.91, 2.56, 35.36], [1.22, 2.56, 35.3], [1.08, 2.55, 32.82], [4.34, 2.56, 33.07], [1.19, 7.69, 53.71], [3.93, 7.69, 53.61], [3.93, 7.7, 51.18], [1.17, 7.7, 51.26], [1.19, 7.69, 48.59], [3.93, 7.69, 48.59], [3.93, 7.69, 45.94], [1.19, 7.69, 45.94], [1.19, 7.69, 43.29], [3.93, 7.69, 43.29], [3.93, 7.69, 40.63], [1.19, 7.69, 40.63], [1.19, 7.69, 37.98], [3.93, 7.69, 37.98], [3.89, 7.69, 35.43], [1.2, 7.7, 35.49], [1.11, 7.7, 32.96], [4.13, 7.7, 33.11]], "relaxed_positions_A": [[0.02, 9.51, 6.77], [0.02, 5.9, 6.77], [0.72, 2.57, 7.07], [0.86, 7.7, 7.31], [1.36, 4.5, 7.49], [1.37, 0.64, 7.49], [2.43, 9.01, 7.61], [2.42, 6.4, 7.61], [3.3, 1.21, 7.97], [3.3, 3.93, 7.97], [4.07, 5.76, 8.25], [4.07, 9.65, 8.25], [4.64, 2.57, 8.53], [5.16, 7.7, 8.8], [0.37, 0.75, 9.06], [0.37, 4.38, 9.06], [3.91, 9.51, 10.36], [3.91, 5.9, 10.36], [4.57, 2.57, 10.62], [4.96, 7.7, 10.82], [0.09, 4.53, 11.05], [0.09, 0.61, 11.05], [0.92, 9.05, 11.4], [0.92, 6.36, 11.4], [1.83, 1.22, 11.67], [1.83, 3.91, 11.67], [2.66, 5.75, 11.99], [2.66, 9.66, 11.99], [3.27, 2.57, 12.21], [3.65, 7.7, 12.36], [4.33, 0.76, 12.62], [4.33, 4.38, 12.62], [2.53, 9.52, 14.01], [2.53, 5.89, 14.01], [3.21, 2.57, 14.27], [3.6, 7.7, 14.41], [4.2, 4.52, 14.64], [4.2, 0.62, 14.64], [5.03, 9.05, 14.95], [5.03, 6.36, 14.95], [0.46, 1.22, 15.29], [0.46, 3.91, 15.29], [1.29, 5.75, 15.61], [1.29, 9.66, 15.61], [1.89, 2.57, 15.84], [2.28, 7.7, 15.98], [2.96, 0.76, 16.24], [2.96, 4.38, 16.24], [1.16, 9.52, 17.63], [1.16, 5.89, 17.63], [1.84, 2.57, 17.89], [2.23, 7.7, 18.03], [2.83, 4.52, 18.26], [2.83, 0.62, 18.26], [3.66, 9.05, 18.58], [3.66, 6.36, 18.58], [4.56, 1.22, 18.92], [4.56, 3.91, 18.92], [5.39, 5.75, 19.23], [5.39, 9.66, 19.23], [0.52, 2.57, 19.46], [0.91, 7.7, 19.61], [1.59, 0.76, 19.86], [1.59, 4.38, 19.86], [5.26, 9.52, 21.25], [5.26, 5.89, 21.25], [0.47, 2.57, 21.51], [0.86, 7.7, 21.66], [1.46, 4.52, 21.89], [1.46, 0.62, 21.89], [2.29, 9.05, 22.2], [2.29, 6.36, 22.2], [3.19, 1.22, 22.54], [3.19, 3.91, 22.54], [4.02, 5.75, 22.86], [4.02, 9.66, 22.86], [4.63, 2.57, 23.08], [5.01, 7.7, 23.23], [0.22, 0.76, 23.49], [0.22, 4.38, 23.49], [3.89, 9.52, 24.88], [3.89, 5.89, 24.88], [4.58, 2.57, 25.14], [4.96, 7.7, 25.28], [0.09, 4.52, 25.51], [0.09, 0.62, 25.51], [0.92, 9.05, 25.82], [0.92, 6.36, 25.82], [1.82, 1.2, 26.14], [1.82, 3.94, 26.14], [2.67, 5.82, 26.53], [2.67, 9.59, 26.53], [3.19, 2.57, 26.54], [3.64, 7.7, 26.92], [4.31, 0.69, 27.09], [4.31, 4.45, 27.09], [2.45, 9.5, 28.58], [2.45, 5.91, 28.58], [3.25, 2.57, 28.51], [3.39, 7.7, 29.13], [4.14, 4.57, 29.1], [4.14, 0.57, 29.1], [4.84, 9.09, 29.87], [4.84, 6.32, 29.87], [0.38, 1.24, 29.67], [0.38, 3.9, 29.67], [1.21, 5.66, 30.33], [1.21, 9.75, 30.33], [1.95, 2.57, 29.84], [2.01, 7.7, 30.57], [2.86, 0.98, 30.67], [2.86, 4.15, 30.67], [3.97, 10.27, 53.85], [1.24, 10.26, 53.76], [1.24, 10.27, 51.32], [3.95, 10.27, 51.41], [3.97, 10.27, 48.73], [1.23, 10.27, 48.73], [1.23, 10.27, 46.08], [3.97, 10.27, 46.08], [3.97, 10.27, 43.43], [1.23, 10.27, 43.43], [1.23, 10.27, 40.78], [3.97, 10.27, 40.78], [3.97, 10.27, 38.12], [1.23, 10.27, 38.12], [1.28, 10.27, 35.53], [3.63, 0.0, 35.48], [3.99, 10.16, 32.57], [1.01, 10.03, 32.32], [3.97, 5.13, 53.85], [1.24, 5.13, 53.76], [1.24, 5.13, 51.32], [3.95, 5.13, 51.41], [3.97, 5.13, 48.73], [1.23, 5.13, 48.73], [1.23, 5.13, 46.08], [3.97, 5.13, 46.08], [3.97, 5.13, 43.43], [1.23, 5.13, 43.43], [1.23, 5.13, 40.78], [3.97, 5.13, 40.78], [3.97, 5.13, 38.12], [1.23, 5.13, 38.12], [1.28, 5.13, 35.53], [3.63, 5.13, 35.48], [3.99, 5.24, 32.57], [1.01, 5.37, 32.32], [1.23, 2.56, 53.85], [3.97, 2.56, 53.76], [3.98, 2.56, 51.32], [1.22, 2.56, 51.41], [1.23, 2.56, 48.73], [3.97, 2.56, 48.73], [3.97, 2.56, 46.08], [1.23, 2.56, 46.08], [1.23, 2.56, 43.43], [3.97, 2.56, 43.43], [3.97, 2.56, 40.78], [1.23, 2.56, 40.78], [1.23, 2.56, 38.12], [3.97, 2.56, 38.12], [3.96, 2.56, 35.4], [1.25, 2.56, 35.32], [1.11, 2.56, 32.83], [4.4, 2.56, 33.11], [1.23, 7.7, 53.85], [3.97, 7.69, 53.76], [3.98, 7.7, 51.32], [1.22, 7.7, 51.41], [1.23, 7.7, 48.73], [3.97, 7.7, 48.73], [3.97, 7.7, 46.08], [1.23, 7.7, 46.08], [1.23, 7.7, 43.43], [3.97, 7.7, 43.43], [3.97, 7.7, 40.78], [1.23, 7.7, 40.78], [1.23, 7.7, 38.12], [3.97, 7.7, 38.12], [3.95, 7.7, 35.52], [1.21, 7.7, 35.6], [1.19, 7.7, 33.01], [4.24, 7.7, 33.19]], "largest_force_eV_per_A": 0.019}, "run_times": ["structure search with the learned potential PET-MAD and D3 (184 atoms): 452 s on 16 vCPUs (AMD EPYC).", "r²SCAN+rVV10 potentials and edges of a bulk crystal in our DFT code, 2 runs (2 to 16 atoms): 3 to 6 s each on 16 vCPUs (AMD EPYC).", "HSE06 band edges of a bulk crystal in our DFT code, 2 runs (2 to 16 atoms): 4 to 13 s each on 16 vCPUs (AMD EPYC).", "r²SCAN+rVV10 relaxation of a slab in our DFT code, 3 runs (72 to 184 atoms): 154 to 928 s each on 16 vCPUs (AMD EPYC, Intel Xeon).", "r²SCAN+rVV10 single point of a slab in our DFT code, 3 runs (72 to 184 atoms): 50 to 248 s each on 16 vCPUs (AMD EPYC)."]}